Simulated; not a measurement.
{"material": "Cmc2₁ Ag₅SbS₄(010) on P6₃/mmc BN(0001)", "family": "junctions of semiconductors and insulators", "design": {"substrate": "BN", "film": "Ag5SbS4", "fit": 1}, "method": "One abrupt interface between two stoichiometric slabs in vacuum, at 0 K, with the film strained to the substrate. Indices are on the axes of each space group's standard setting. Each crystal was relaxed beforehand in r²SCAN+rVV10 in VASP. The learned potential PET-MAD ranked its faces and endings, and with D3 chose the arrangement, and but for magnetic metals and some other magnets set the film's thinning and inner displacements and each slab's far face, which DFT holds as they are. r²SCAN+rVV10 in our DFT code (PAW, 480 eV, dipole correction) relaxed up to 6 Å on each side of the interface, and the same atoms of each slab alone, for up to three pairs of endings. The values are those of the pair with the highest work of separation less the cost of its two cuts, which is the potential's less what the bare slabs gain in DFT. Band edges are those of the unstrained bulk crystals in HSE06, plus any spin–orbit shift from r²SCAN in VASP, lined up by the atoms' potentials in each slab's middle, and followed to the interface along any field there.", "check_against_measurements": {"summary": "The valence offsets were compared with published measurements on 103 pairs, whatever face was measured, and the conduction offsets on 40, many of them derived from measured gaps. They were 0.91 and 0.93 eV off (root mean square). Half of the valence offsets were within 0.38 eV, but 19 missed by over 1 eV, and the worst by 3.9 eV. Sorted afterwards, those with a face that is said to be made neutral by a partly filled plane, or with a warning of a field, did no better than predicting no change, and those with a gap of over 6 eV were about 1.2 eV off. The work and the dipole are unchecked. About a fifth of the library was added after this comparison: most of its magnets, ordered alloys and semimetals, every crystal of over 24 atoms, and those with Pr, Nd or a noble gas.", "properties": {"valence offset": {"bar": "missed, with a mean error in a change of 0.92 eV, against a bar of 0.35 and 1.76 for predicting no change", "least_change_taken_as_resolved": "0.95 eV"}, "conduction offset": {"bar": "missed, with a mean error in a change of 0.70 eV, against a bar of 0.35 and 1.42 for predicting no change", "least_change_taken_as_resolved": "0.95 eV"}}}, "warnings": ["Nothing tests how far the two crystals would react in time, or whether this interface could be grown. Other faces, endings or oxygen contents can give very different values."], "substrate": {"formula": "BN", "space_group": "P6_3/mmc", "lattice_lengths_A": [2.502, 2.502, 6.471], "face": "(0001)", "cells_in_the_ending": 1, "outer_planes_before_relaxing": "BN, BN at 3.2 Å", "on_the_relaxed_bare_face": "each element's outermost atom lies at a depth of 0.0 Å for B and 0.0 Å for N", "hse06_gap_eV": 5.52, "r2scan_rvv10_gap_without_spin_orbit_coupling_eV": 4.72, "spin_orbit_coupling_included": false, "bare_ionisation_energy_eV": 6.59, "bare_electron_affinity_eV": 1.07}, "film": {"formula": "Ag5SbS4", "space_group": "Cmc2_1", "lattice_lengths_A": [7.787, 12.319, 8.581], "face": "(010)", "cells_in_the_ending": 1, "outer_planes_before_relaxing": "S₂, Sb at 0.8 Å, Ag₃ at 1.3 Å, Ag₂ at 2.1 Å", "on_the_relaxed_bare_face": "each element's outermost atom lies at a depth of 0.0 Å for S, 0.8 Å for Sb and 1.3 Å for Ag", "note": "The lattice lengths are the unstrained crystal's, and the bare levels the strained film's.", "hse06_gap_eV": 1.48, "r2scan_rvv10_gap_without_spin_orbit_coupling_eV": 1.01, "spin_orbit_coupling_included": true, "bare_ionisation_energy_eV": 6.33, "bare_electron_affinity_eV": 4.85}, "fit": "1 cell of Ag₅SbS₄(010) on 12 of BN(0001), with [100] along [1-210], in 65.1 Å² and 224 atoms; the film is strained by +1.0% and −3.6% in the plane and +2.0% along its normal", "values": {"valence_offset_eV": 0.41, "conduction_offset_eV": -3.63, "work_of_separation_J_per_m2": 0.21, "shortest_distance_across_A": 3.26, "interface_dipole_eV": 0.15, "alignment": "straddling (type I), with the lower conduction edge in Ag₅SbS₄ and the higher valence edge in Ag₅SbS₄"}, "standard_errors": {}, "definitions": {"valence_offset_eV": "The film's valence edge less the substrate's.", "conduction_offset_eV": "The film's conduction edge less the substrate's.", "work_of_separation_J_per_m2": "The energy to part the interface into two relaxed slabs, with the film still strained.", "shortest_distance_across_A": "The shortest distance between an atom of the substrate and one of the film.", "interface_dipole_eV": "How far joining raises the film's levels against the substrate's, from where a common vacuum level puts them."}, "search": ["the learned potential PET-MAD, with D3's dispersion, relaxed 32 placings, and has a work of separation of 0.22 J/m² for this one", "BN ends, before relaxing and in one cell of its face, in BN, BN at 3.2 Å", "Ag₅SbS₄ ends, before relaxing and in one cell of its face, in S₂, Sb at 0.8 Å, Ag₃ at 1.3 Å, Ag₂ at 2.1 Å"], "other_endings": [], "bonding": "shortest distance across 3.26 Å (S–B, the film's atom first); contacts within 1.17 times their covalent radii and 0.7 Å of both atoms' shortest: none", "structure": {"cell_A": [[-3.753, -6.501, 0.0], [7.507, -4.334, 0.0], [0.0, 0.0, 57.6]], "symbols": "B N B N B N B N B N B N B N B N B N B N B N B N B N B N B N B N B N B N B N B N B N B N B N B N B N B N B N B N B N B N B N B N B N B N B N B N B N B N B N B N B N B N B N B N B N B N B N B N B N B N B N B N B N B N B N B N B N B N B N B N B N B N B N B N B N B N B N B N B N B N B N B N S S Sb Ag Ag Ag Ag Ag S S S S Ag Ag Ag Ag Ag Sb S S S S Sb Ag Ag Ag Ag Ag S S S S Ag Ag Ag Ag Ag Sb S S S S Sb Ag Ag Ag Ag Ag S S S S Ag Ag Ag Ag Ag Sb S S S S Sb Ag Ag Ag Ag Ag S S S S Ag Ag Ag Ag Ag Sb S S", "substrate_atoms": 144, "positions_from_the_learned_potential_A": [[-1.23, -5.06, 6.51], [0.02, -5.78, 6.51], [-0.01, -5.79, 9.83], [-1.26, -5.07, 9.83], [-1.25, -5.06, 13.2], [-0.0, -5.78, 13.2], [-0.0, -5.78, 16.43], [-1.25, -5.06, 16.43], [-1.26, -5.01, 19.8], [-0.01, -5.73, 19.79], [-0.06, -5.65, 23.17], [-1.31, -4.92, 23.2], [5.02, -7.22, 6.51], [-1.23, -3.61, 6.51], [-1.26, -3.62, 9.83], [4.99, -7.23, 9.83], [5.0, -7.22, 13.2], [-1.25, -3.61, 13.2], [-1.25, -3.61, 16.43], [5.0, -7.22, 16.43], [4.99, -7.18, 19.8], [-1.26, -3.57, 19.79], [-1.32, -3.48, 23.19], [4.94, -7.09, 23.16], [2.52, -7.22, 6.51], [3.77, -7.95, 6.51], [3.74, -7.96, 9.83], [2.49, -7.23, 9.83], [2.5, -7.22, 13.2], [3.75, -7.95, 13.2], [3.75, -7.95, 16.43], [2.5, -7.22, 16.43], [2.49, -7.18, 19.79], [3.74, -7.9, 19.79], [3.69, -7.81, 23.13], [2.44, -7.09, 23.05], [1.27, -5.06, 6.51], [2.52, -5.78, 6.51], [2.49, -5.79, 9.83], [1.24, -5.07, 9.83], [1.25, -5.06, 13.2], [2.5, -5.78, 13.2], [2.5, -5.78, 16.43], [1.25, -5.06, 16.43], [1.24, -5.01, 19.79], [2.49, -5.73, 19.79], [2.44, -5.65, 23.1], [1.19, -4.92, 23.14], [0.02, -2.89, 6.51], [1.27, -3.61, 6.51], [1.24, -3.62, 9.83], [-0.01, -2.9, 9.83], [-0.0, -2.89, 13.2], [1.25, -3.61, 13.2], [1.25, -3.61, 16.43], [-0.0, -2.89, 16.43], [-0.01, -2.84, 19.8], [1.24, -3.57, 19.79], [1.19, -3.48, 23.16], [-0.06, -2.76, 23.19], [6.27, -5.06, 6.51], [0.02, -1.44, 6.51], [-0.01, -1.45, 9.83], [6.25, -5.07, 9.83], [6.26, -5.06, 13.2], [-0.0, -1.44, 13.2], [-0.0, -1.44, 16.43], [6.26, -5.06, 16.43], [6.24, -5.01, 19.8], [-0.01, -1.4, 19.79], [-0.07, -1.31, 23.19], [6.19, -4.92, 23.16], [3.77, -5.06, 6.51], [5.02, -5.78, 6.51], [5.0, -5.79, 9.83], [3.74, -5.07, 9.83], [3.75, -5.06, 13.2], [5.0, -5.78, 13.2], [5.0, -5.78, 16.43], [3.75, -5.06, 16.43], [3.74, -5.01, 19.79], [4.99, -5.73, 19.79], [4.94, -5.64, 23.14], [3.69, -4.92, 23.08], [2.52, -2.89, 6.51], [3.77, -3.61, 6.51], [3.74, -3.62, 9.83], [2.49, -2.9, 9.83], [2.5, -2.89, 13.2], [3.75, -3.61, 13.2], [3.75, -3.61, 16.43], [2.5, -2.89, 16.43], [2.49, -2.84, 19.79], [3.74, -3.57, 19.79], [3.69, -3.48, 23.09], [2.44, -2.76, 23.14], [-2.49, -7.22, 6.51], [-1.23, -7.95, 6.51], [2.49, -1.45, 9.83], [1.24, -0.73, 9.83], [1.25, -0.72, 13.2], [-1.25, -7.95, 13.2], [-1.25, -7.95, 16.43], [1.25, -0.72, 16.43], [-2.52, -7.18, 19.8], [-1.26, -7.9, 19.79], [-1.31, -7.81, 23.16], [-2.57, -7.09, 23.19], [3.77, -9.39, 6.51], [-2.49, -5.78, 6.51], [-2.51, -5.79, 9.83], [3.74, -9.4, 9.83], [3.75, -9.39, 13.2], [-2.5, -5.78, 13.2], [-2.5, -5.78, 16.43], [3.75, -9.39, 16.43], [3.74, -9.34, 19.8], [-2.52, -5.73, 19.79], [-2.57, -5.65, 23.19], [3.69, -9.26, 23.15], [1.27, -9.39, 6.51], [2.52, -10.11, 6.51], [6.25, -3.62, 9.83], [4.99, -2.9, 9.83], [5.0, -2.89, 13.2], [2.5, -10.11, 13.2], [2.5, -10.11, 16.43], [5.0, -2.89, 16.43], [1.24, -9.34, 19.79], [2.49, -10.07, 19.79], [2.44, -9.98, 23.12], [1.19, -9.26, 23.03], [0.02, -7.22, 6.51], [1.27, -7.95, 6.51], [1.24, -7.96, 9.83], [-0.01, -7.23, 9.83], [-0.0, -7.22, 13.2], [1.25, -7.95, 13.2], [1.25, -7.95, 16.43], [-0.0, -7.22, 16.43], [-0.01, -7.18, 19.79], [1.24, -7.9, 19.79], [1.19, -7.81, 23.08], [-0.06, -7.09, 23.14], [0.97, -0.85, 51.09], [-1.01, -4.25, 51.09], [4.4, -9.45, 50.3], [-0.73, -2.14, 49.78], [-0.93, -7.98, 49.61], [0.46, -5.54, 49.62], [4.85, -3.61, 48.44], [3.31, -6.15, 48.43], [1.97, -3.7, 48.39], [1.29, -7.63, 48.36], [-2.42, -5.49, 47.87], [5.66, -5.82, 47.71], [-0.29, -4.06, 47.27], [1.17, -1.55, 47.25], [4.42, -7.83, 46.39], [3.04, -10.26, 46.36], [2.72, -4.12, 46.08], [0.58, -7.23, 45.94], [2.74, -6.44, 45.1], [4.75, -2.99, 45.09], [-0.88, -4.08, 44.73], [0.86, -1.02, 44.72], [6.2, -6.15, 43.9], [-2.72, -5.29, 43.56], [1.08, -4.83, 43.34], [2.46, -2.39, 43.34], [3.06, -6.98, 42.57], [1.57, -9.47, 42.55], [0.01, -6.92, 42.13], [3.22, -4.43, 41.95], [-0.53, -2.26, 41.58], [3.77, -9.09, 41.4], [-2.18, -7.3, 40.98], [-0.7, -4.81, 40.96], [6.21, -4.56, 40.2], [4.83, -7.0, 40.19], [1.03, -7.46, 39.97], [2.45, -3.98, 39.63], [4.62, -3.19, 38.81], [2.87, -6.24, 38.8], [1.0, -0.83, 38.44], [-1.01, -4.27, 38.44], [4.33, -9.4, 37.62], [-0.85, -2.04, 37.28], [-0.8, -8.08, 37.05], [0.58, -5.64, 37.05], [4.93, -3.73, 36.29], [3.45, -6.22, 36.27], [1.89, -3.67, 35.85], [1.34, -7.68, 35.67], [-2.41, -5.51, 35.3], [5.64, -5.84, 35.12], [-0.3, -4.05, 34.69], [1.18, -1.56, 34.68], [4.33, -7.81, 33.92], [2.95, -10.25, 33.91], [2.91, -4.21, 33.69], [0.58, -7.23, 33.35], [2.74, -6.44, 32.53], [4.75, -2.99, 32.52], [-0.88, -4.08, 32.16], [0.86, -1.02, 32.15], [6.22, -6.16, 31.3], [-2.94, -5.18, 31.21], [1.15, -4.85, 30.88], [2.55, -2.43, 30.89], [3.06, -7.02, 30.02], [1.6, -9.5, 29.98], [0.05, -6.93, 29.56], [3.22, -4.44, 29.4], [-0.55, -2.25, 28.88], [3.86, -9.15, 28.85], [-2.29, -7.27, 28.81], [-0.83, -4.74, 28.81], [6.13, -4.51, 27.65], [4.73, -6.94, 27.66], [1.12, -7.59, 27.48], [2.52, -4.06, 27.02], [4.61, -3.22, 26.21], [2.85, -6.3, 26.22]], "relaxed_positions_A": [[-1.23, -5.06, 6.51], [0.02, -5.78, 6.51], [-0.01, -5.79, 9.83], [-1.26, -5.07, 9.83], [-1.25, -5.06, 13.2], [0.0, -5.78, 13.2], [0.0, -5.78, 16.43], [-1.25, -5.06, 16.43], [-1.27, -5.01, 19.77], [-0.02, -5.73, 19.77], [-0.05, -5.66, 23.12], [-1.3, -4.94, 23.15], [5.02, -7.22, 6.51], [-1.23, -3.61, 6.51], [-1.26, -3.62, 9.83], [4.99, -7.23, 9.83], [5.0, -7.22, 13.2], [-1.25, -3.61, 13.2], [-1.25, -3.61, 16.43], [5.0, -7.22, 16.43], [4.99, -7.17, 19.77], [-1.27, -3.56, 19.78], [-1.31, -3.49, 23.13], [4.95, -7.11, 23.1], [2.52, -7.22, 6.51], [3.77, -7.95, 6.51], [3.74, -7.96, 9.83], [2.49, -7.23, 9.83], [2.5, -7.22, 13.2], [3.75, -7.95, 13.2], [3.75, -7.95, 16.43], [2.5, -7.22, 16.43], [2.48, -7.17, 19.76], [3.74, -7.89, 19.77], [3.7, -7.83, 23.07], [2.45, -7.11, 23.01], [1.27, -5.06, 6.51], [2.52, -5.78, 6.51], [2.49, -5.79, 9.83], [1.24, -5.07, 9.83], [1.25, -5.06, 13.2], [2.5, -5.78, 13.2], [2.5, -5.78, 16.43], [1.25, -5.06, 16.43], [1.23, -5.01, 19.77], [2.49, -5.73, 19.76], [2.45, -5.66, 23.06], [1.2, -4.94, 23.11], [0.02, -2.89, 6.51], [1.27, -3.61, 6.51], [1.24, -3.62, 9.83], [-0.01, -2.9, 9.83], [0.0, -2.89, 13.2], [1.25, -3.61, 13.2], [1.25, -3.61, 16.43], [0.0, -2.89, 16.43], [-0.02, -2.84, 19.78], [1.24, -3.56, 19.77], [1.2, -3.49, 23.12], [-0.05, -2.77, 23.15], [6.27, -5.06, 6.51], [0.02, -1.44, 6.51], [-0.01, -1.45, 9.83], [6.25, -5.07, 9.83], [6.26, -5.06, 13.2], [0.0, -1.44, 13.2], [0.0, -1.44, 16.43], [6.26, -5.06, 16.43], [6.24, -5.01, 19.77], [-0.02, -1.4, 19.78], [-0.05, -1.33, 23.13], [6.2, -4.94, 23.1], [3.77, -5.06, 6.51], [5.02, -5.78, 6.51], [5.0, -5.79, 9.83], [3.74, -5.07, 9.83], [3.75, -5.06, 13.2], [5.0, -5.78, 13.2], [5.0, -5.78, 16.43], [3.75, -5.06, 16.43], [3.74, -5.01, 19.76], [4.99, -5.73, 19.77], [4.95, -5.66, 23.08], [3.7, -4.94, 23.04], [2.52, -2.89, 6.51], [3.77, -3.61, 6.51], [3.74, -3.62, 9.83], [2.49, -2.9, 9.83], [2.5, -2.89, 13.2], [3.75, -3.61, 13.2], [3.75, -3.61, 16.43], [2.5, -2.89, 16.43], [2.49, -2.84, 19.77], [3.74, -3.56, 19.76], [3.7, -3.49, 23.05], [2.45, -2.77, 23.11], [-2.49, -7.22, 6.51], [-1.23, -7.95, 6.51], [2.49, -1.45, 9.83], [1.24, -0.73, 9.83], [1.25, -0.72, 13.2], [-1.25, -7.95, 13.2], [-1.25, -7.95, 16.43], [1.25, -0.72, 16.43], [-2.52, -7.17, 19.77], [-1.27, -7.9, 19.77], [-1.3, -7.83, 23.12], [-2.56, -7.11, 23.15], [3.77, -9.39, 6.51], [-2.49, -5.78, 6.51], [-2.51, -5.79, 9.83], [3.74, -9.4, 9.83], [3.75, -9.39, 13.2], [-2.5, -5.78, 13.2], [-2.5, -5.78, 16.43], [3.75, -9.39, 16.43], [3.74, -9.34, 19.77], [-2.52, -5.73, 19.78], [-2.56, -5.66, 23.13], [3.7, -9.27, 23.1], [1.27, -9.39, 6.51], [2.52, -10.11, 6.51], [6.25, -3.62, 9.83], [4.99, -2.9, 9.83], [5.0, -2.89, 13.2], [2.5, -10.11, 13.2], [2.5, -10.11, 16.43], [5.0, -2.89, 16.43], [1.23, -9.34, 19.76], [2.49, -10.06, 19.76], [2.45, -9.99, 23.06], [1.2, -9.27, 22.99], [0.02, -7.22, 6.51], [1.27, -7.95, 6.51], [1.24, -7.96, 9.83], [-0.01, -7.23, 9.83], [0.0, -7.22, 13.2], [1.25, -7.95, 13.2], [1.25, -7.95, 16.43], [0.0, -7.22, 16.43], [-0.02, -7.17, 19.77], [1.23, -7.89, 19.76], [1.2, -7.83, 23.03], [-0.05, -7.11, 23.1], [0.95, -0.86, 51.08], [-1.03, -4.26, 51.08], [4.38, -9.46, 50.29], [-0.75, -2.14, 49.77], [-0.95, -7.99, 49.6], [0.45, -5.55, 49.61], [4.83, -3.61, 48.43], [3.3, -6.15, 48.42], [1.95, -3.7, 48.38], [1.27, -7.63, 48.35], [-2.44, -5.5, 47.86], [5.64, -5.83, 47.7], [-0.31, -4.06, 47.26], [1.15, -1.56, 47.24], [4.4, -7.84, 46.38], [3.02, -10.26, 46.35], [2.71, -4.12, 46.07], [0.56, -7.24, 45.93], [2.73, -6.45, 45.09], [4.73, -3.0, 45.08], [-0.9, -4.08, 44.72], [0.85, -1.03, 44.71], [6.19, -6.16, 43.89], [-2.74, -5.3, 43.55], [1.06, -4.83, 43.33], [2.44, -2.39, 43.33], [3.04, -6.99, 42.56], [1.55, -9.47, 42.54], [-0.0, -6.93, 42.12], [3.2, -4.43, 41.94], [-0.55, -2.26, 41.57], [3.75, -9.1, 41.39], [-2.2, -7.31, 40.97], [-0.71, -4.82, 40.95], [6.19, -4.57, 40.19], [4.81, -7.01, 40.18], [1.01, -7.47, 39.96], [2.43, -3.99, 39.62], [4.6, -3.2, 38.8], [2.85, -6.25, 38.79], [0.98, -0.83, 38.43], [-1.03, -4.28, 38.43], [4.31, -9.41, 37.61], [-0.86, -2.05, 37.27], [-0.81, -8.08, 37.04], [0.56, -5.64, 37.04], [4.92, -3.74, 36.28], [3.43, -6.22, 36.26], [1.87, -3.68, 35.84], [1.33, -7.68, 35.66], [-2.42, -5.51, 35.29], [5.62, -5.85, 35.11], [-0.32, -4.06, 34.68], [1.16, -1.57, 34.67], [4.31, -7.82, 33.91], [2.94, -10.26, 33.9], [2.89, -4.22, 33.68], [0.56, -7.24, 33.34], [2.73, -6.45, 32.52], [4.73, -3.0, 32.51], [-0.9, -4.08, 32.15], [0.85, -1.03, 32.14], [6.21, -6.16, 31.29], [-2.99, -5.16, 31.25], [1.13, -4.84, 30.86], [2.52, -2.43, 30.86], [3.04, -6.99, 29.94], [1.56, -9.5, 29.91], [0.02, -6.93, 29.56], [3.2, -4.44, 29.39], [-0.56, -2.26, 28.89], [3.87, -9.16, 28.87], [-2.3, -7.28, 28.78], [-0.83, -4.74, 28.78], [6.14, -4.53, 27.61], [4.75, -6.95, 27.61], [1.15, -7.59, 27.51], [2.52, -4.05, 26.97], [4.63, -3.2, 26.23], [2.84, -6.31, 26.23]], "largest_force_eV_per_A": 0.042}, "run_times": ["structure search with the learned potential PET-MAD and D3 (224 atoms): 663 s on 16 vCPUs (Intel Xeon).", "r²SCAN+rVV10 potentials and edges of a bulk crystal in our DFT code, 2 runs (4 to 20 atoms): 3 to 12 s each on 16 vCPUs (AMD EPYC).", "HSE06 band edges of a bulk crystal in our DFT code (4 atoms): 4 s on 16 vCPUs (AMD EPYC).", "HSE06 band edges of a bulk crystal in our DFT code (20 atoms): 11 s on 60 vCPUs (AMD EPYC).", "r²SCAN+rVV10 relaxation of a slab in our DFT code, 3 runs (80 to 224 atoms): 36 to 448 s each on 16 vCPUs (AMD EPYC).", "r²SCAN+rVV10 single point of a slab in our DFT code, 3 runs (80 to 224 atoms): 64 to 503 s each on 16 vCPUs (AMD EPYC)."]}